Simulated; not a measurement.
{"material": "amorphous Si₆₃La₃₂Ti₅ oxynitride with 35% N", "family": "silicate, aluminate and oxynitride glasses", "design": {"Al": 0, "Mg": 0, "Sr": 0, "La": 32, "Y": 0, "Sc": 0, "Ta": 0, "Ti": 5, "nitrogen": 35}, "nominal_atomic_percent": {"Si": 24.55, "La": 12.47, "Ti": 1.95, "O": 39.67, "N": 21.36}, "method": "One small cell of this glass, which a learned potential quenched from the melt. r²SCAN in the DFT code relaxed the atoms without spin, in a cell whose volume the potential had set, and HSE06 was run on the result. A gap lies between a cell's highest filled and lowest empty levels at Γ, so tail and defect states count. The formation energy is from the elements' crystals and O₂ and N₂ molecules, with no correction. The quench is many orders of magnitude faster than any real melt's, and the glass has no hydrogen or pores, so a deposited film may be denser or lighter. This composition may crystallise, unmix or lose nitrogen when it is really melted.", "check_against_measurements": "None of these values has been checked against measurements.", "atoms_in_the_cell": {"La": 10, "N": 16, "O": 31, "Si": 19, "Ti": 1}, "shows_crystalline_order": false, "formation_energy_ev_per_atom": -2.524, "r2scan_gap_ev": 3.319, "hse06_gap_ev": 4.371, "relaxation": {"converged": true, "steps": 8, "energy_change_ev": -0.162, "largest_force_left_ev_per_angstrom": 0.043}, "structure_from_the_learned_potential": {"cubic_cell_side_angstrom": 10.221, "positions_angstrom": {"La": [[7.975, 2.746, 8.373], [8.212, 2.257, 2.687], [7.156, 8.075, 4.379], [2.817, 9.963, 8.379], [6.731, 6.683, 9.002], [4.541, 1.26, 5.183], [2.708, 6.305, 9.323], [0.587, 5.735, 2.656], [0.234, 7.179, 6.348], [0.371, 9.32, 2.994]], "N": [[8.87, 4.453, 6.633], [0.669, 9.587, 9.367], [0.724, 1.348, 3.845], [0.112, 3.464, 1.632], [4.978, 4.692, 2.698], [8.427, 8.166, 9.749], [1.705, 1.097, 1.095], [9.56, 1.724, 6.138], [4.115, 4.254, 5.508], [4.909, 7.637, 2.364], [5.08, 9.245, 7.14], [3.991, 2.762, 0.554], [1.701, 4.2, 9.616], [1.269, 3.311, 5.821], [9.052, 0.384, 0.977], [4.683, 6.427, 7.511]], "O": [[2.825, 6.13, 1.505], [0.445, 7.61, 1.077], [4.0, 4.118, 8.369], [4.149, 10.111, 0.906], [6.682, 3.101, 1.043], [9.04, 4.359, 9.591], [2.643, 7.997, 7.009], [4.902, 7.96, 9.915], [6.13, 1.531, 7.102], [5.108, 5.352, 0.419], [5.084, 9.652, 3.945], [2.809, 1.846, 8.564], [3.449, 1.639, 2.924], [2.502, 8.593, 3.537], [9.299, 7.328, 3.842], [10.117, 9.359, 5.611], [0.517, 7.024, 8.702], [7.086, 0.181, 9.056], [8.229, 0.128, 4.118], [2.249, 4.028, 3.432], [7.655, 6.854, 6.559], [6.631, 5.296, 4.789], [6.361, 4.512, 7.244], [1.672, 5.86, 5.098], [2.327, 0.76, 6.078], [6.662, 9.365, 1.251], [9.325, 3.81, 4.093], [10.161, 2.096, 9.456], [7.715, 9.743, 6.556], [6.105, 2.773, 4.188], [4.495, 7.479, 5.042]], "Si": [[10.138, 8.1, 9.806], [5.248, 3.79, 1.188], [4.387, 6.058, 1.845], [0.309, 0.712, 0.108], [4.248, 7.804, 6.662], [3.407, 1.293, 1.344], [3.034, 3.197, 9.359], [8.901, 0.22, 5.622], [5.437, 4.243, 4.264], [0.183, 3.647, 10.145], [5.138, 8.795, 1.05], [1.069, 1.596, 5.516], [4.699, 4.82, 7.084], [2.354, 4.382, 5.034], [7.883, 9.642, 0.152], [9.739, 3.457, 5.622], [7.489, 5.271, 6.211], [6.422, 10.204, 7.511], [4.068, 8.393, 3.718]], "Ti": [[1.451, 2.46, 2.595]]}}, "structure_relaxed_by_dft": {"cubic_cell_side_angstrom": 10.221, "positions_angstrom": {"La": [[8.018, 2.718, 8.329], [8.266, 2.281, 2.695], [7.19, 8.076, 4.399], [2.814, 9.99, 8.348], [6.728, 6.686, 9.001], [4.541, 1.252, 5.151], [2.662, 6.33, 9.348], [0.561, 5.69, 2.655], [0.283, 7.246, 6.34], [0.393, 9.327, 2.97]], "N": [[8.831, 4.425, 6.641], [0.684, 9.55, 9.367], [0.706, 1.383, 3.84], [0.112, 3.424, 1.631], [4.934, 4.669, 2.719], [8.412, 8.152, 9.772], [1.7, 1.074, 1.101], [9.563, 1.747, 6.111], [4.099, 4.273, 5.515], [4.929, 7.622, 2.361], [5.13, 9.208, 7.126], [3.971, 2.755, 0.549], [1.676, 4.209, 9.632], [1.26, 3.337, 5.834], [9.072, 0.376, 0.979], [4.645, 6.424, 7.534]], "O": [[2.833, 6.142, 1.508], [0.444, 7.541, 1.046], [3.975, 4.121, 8.373], [4.16, 10.099, 0.914], [6.675, 3.104, 1.09], [9.008, 4.338, 9.617], [2.655, 8.013, 7.014], [4.933, 7.97, 9.928], [6.132, 1.51, 7.087], [5.121, 5.336, 0.446], [5.117, 9.635, 3.936], [2.748, 1.884, 8.53], [3.465, 1.636, 2.915], [2.536, 8.614, 3.53], [9.293, 7.355, 3.847], [10.143, 9.397, 5.594], [0.469, 6.987, 8.665], [7.099, 0.179, 9.051], [8.233, 0.129, 4.115], [2.234, 4.02, 3.445], [7.658, 6.834, 6.571], [6.609, 5.313, 4.797], [6.335, 4.51, 7.26], [1.663, 5.867, 5.079], [2.33, 0.773, 6.048], [6.674, 9.388, 1.258], [9.323, 3.902, 4.095], [10.163, 2.079, 9.438], [7.761, 9.754, 6.568], [6.109, 2.793, 4.223], [4.474, 7.462, 5.044]], "Si": [[10.13, 8.065, 9.793], [5.232, 3.767, 1.207], [4.389, 6.044, 1.849], [0.319, 0.697, 0.094], [4.253, 7.801, 6.659], [3.399, 1.272, 1.343], [3.004, 3.199, 9.357], [8.916, 0.235, 5.606], [5.422, 4.249, 4.276], [0.162, 3.624, 10.147], [5.164, 8.807, 1.063], [1.075, 1.624, 5.518], [4.676, 4.82, 7.097], [2.35, 4.396, 5.032], [7.895, 9.653, 0.155], [9.738, 3.494, 5.604], [7.464, 5.253, 6.218], [6.443, 10.196, 7.503], [4.092, 8.384, 3.719]], "Ti": [[1.484, 2.458, 2.606]]}}, "run_times": ["a learned potential's quench at 7 K/ps in LAMMPS, 4 melts to a run, 4 runs (400 to 403 atoms): 2,742 to 4,805 s each on 4 vCPUs (AMD EPYC, Intel Xeon).", "a learned potential's quench of 6 small cells in LAMMPS (82 atoms): 242 s on 4 vCPUs (AMD EPYC).", "r²SCAN relaxation, 6 runs (77 to 82 atoms): 47 to 117 s each on 16 vCPUs (Intel Xeon).", "r²SCAN single point, 6 runs (77 to 82 atoms): 10 to 16 s each on 16 vCPUs (Intel Xeon).", "HSE06 single point, 6 runs (77 to 82 atoms): 21 to 40 s each on 16 vCPUs (Intel Xeon)."]}